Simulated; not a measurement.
{"material": "P6₃/mmc MoTe₂(0001) on P-3m1 HfS₂(0001)", "family": "junctions of semiconductors and insulators", "design": {"substrate": "HfS2", "film": "MoTe2", "fit": 1}, "method": "One abrupt interface between two stoichiometric slabs in vacuum, at 0 K, with the film strained to the substrate. Each crystal was relaxed beforehand in r²SCAN+rVV10 in VASP. The learned potential PET-MAD ranked its faces and endings, and with D3 chose the arrangement, and but for a ferromagnet set the film's thinning and inner displacements and each slab's far face, which DFT holds as they are. r²SCAN+rVV10 in our DFT code (PAW, 480 eV, dipole correction) relaxed up to 6 Å on each side of the interface, and the same atoms of each slab alone, for up to three pairs of endings. The values are those of the pair with the highest work of separation less what its two cuts cost in the potential. Band edges are those of the unstrained bulk crystals in HSE06, plus any spin–orbit shift from r²SCAN in VASP, lined up by the atoms' potentials in each slab's middle, and followed to the interface along any field there.", "check_against_measurements": {"summary": "The valence offsets were compared with published measurements on 103 pairs, whatever face was measured, and the conduction offsets on 40, many of them derived from measured gaps. They were 0.91 and 0.93 eV off (root mean square). Half of the valence offsets were within 0.38 eV, but 19 missed by over 1 eV, and the worst by 3.9 eV. Sorted afterwards, those with a face that is said to be made neutral by a partly filled plane, or with a warning of a field, did no better than predicting no change, and those with a gap of over 6 eV were about 1.2 eV off. The work and the dipole are unchecked. About a fifth of the library was added after this comparison: most of its magnets, ordered alloys and semimetals, every crystal of over 24 atoms, and those with Pr, Nd or a noble gas.", "properties": {"valence offset": {"bar": "missed, with a mean error in a change of 0.92 eV, against a bar of 0.35 and 1.76 for predicting no change", "least_change_taken_as_resolved": "0.95 eV"}, "conduction offset": {"bar": "missed, with a mean error in a change of 0.70 eV, against a bar of 0.35 and 1.42 for predicting no change", "least_change_taken_as_resolved": "0.95 eV"}}}, "warnings": ["Nothing tests whether the two crystals would react, or whether this interface could be grown. Other faces, endings or oxygen contents can give very different values."], "substrate": {"formula": "HfS2", "space_group": "P-3m1", "lattice_lengths_A": [3.63, 3.63, 5.885], "face": "(0001)", "cells_in_the_ending": 1, "outer_planes_before_relaxing": "S, Hf at 1.4 Å, S at 2.9 Å", "hse06_gap_eV": 1.85, "spin_orbit_coupling_included": true, "bare_ionisation_energy_eV": 6.81, "bare_electron_affinity_eV": 4.96}, "film": {"formula": "MoTe2", "space_group": "P6_3/mmc", "lattice_lengths_A": [3.546, 3.546, 14.239], "face": "(0001)", "cells_in_the_ending": 1, "outer_planes_before_relaxing": "Te, Mo at 1.8 Å", "hse06_gap_eV": 1.21, "spin_orbit_coupling_included": true, "bare_ionisation_energy_eV": 5.21, "bare_electron_affinity_eV": 4.0}, "fit": "1 cell of MoTe₂(0001) on 1 of HfS₂(0001), with [2-1-10] along [11-20], in 11.4 Å² and 24 atoms; the film is strained by +2.4% and +2.4% in the plane and −1.5% along its normal", "values": {"valence_offset_eV": 1.1, "conduction_offset_eV": 0.46, "work_of_separation_J_per_m2": 0.34, "shortest_distance_across_A": 3.78, "interface_dipole_eV": -0.49, "alignment": "staggered (type II), with the lower conduction edge in HfS₂ and the higher valence edge in MoTe₂"}, "standard_errors": {}, "definitions": {"valence_offset_eV": "The film's valence edge less the substrate's.", "conduction_offset_eV": "The film's conduction edge less the substrate's.", "work_of_separation_J_per_m2": "The energy to part the interface into two relaxed slabs, with the film still strained.", "shortest_distance_across_A": "The shortest distance between an atom of the substrate and one of the film.", "interface_dipole_eV": "How far joining raises the film's levels against the substrate's, from where a common vacuum level puts them."}, "search": ["the learned potential PET-MAD, with D3's dispersion, relaxed 32 placings, and has a work of separation of 0.44 J/m² for this one", "HfS₂ ends, before relaxing and in one cell of its face, in S, Hf at 1.4 Å, S at 2.9 Å", "MoTe₂ ends, before relaxing and in one cell of its face, in Te, Mo at 1.8 Å"], "other_endings": [], "bonding": "shortest distance across 3.78 Å (Te–S, the film's atom first); contacts within 1.17 times their covalent radii and 0.7 Å of both atoms' shortest: none", "structure": {"cell_A": [[3.63, 0.0, 0.0], [-1.815, 3.144, 0.0], [0.0, 0.0, 61.44]], "symbols": "S Hf S S Hf S S Hf S S Hf S Te Mo Te Te Mo Te Te Mo Te Te Mo Te", "substrate_atoms": 12, "positions_from_the_learned_potential_A": [[1.81, 1.04, 6.75], [1.81, 3.13, 8.18], [-0.0, 2.09, 9.62], [1.81, 1.05, 12.63], [0.0, 0.0, 14.06], [-0.0, 2.1, 15.5], [1.81, 1.05, 18.51], [0.0, 0.0, 19.95], [-0.0, 2.1, 21.38], [1.83, 1.05, 24.37], [0.02, 0.0, 25.79], [0.02, 2.1, 27.24], [0.02, 0.02, 54.69], [1.83, 1.07, 52.93], [0.02, 0.02, 51.16], [1.83, 1.06, 47.8], [0.02, 0.02, 46.03], [1.84, 1.07, 44.26], [0.02, 0.01, 40.78], [1.83, 1.06, 39.01], [0.02, 0.01, 37.24], [1.84, 1.06, 33.87], [0.02, 0.02, 32.11], [1.83, 1.06, 30.34]], "relaxed_positions_A": [[1.81, 1.04, 6.75], [1.81, 3.13, 8.18], [-0.0, 2.09, 9.62], [1.81, 1.05, 12.63], [0.0, 0.0, 14.06], [0.0, 2.1, 15.5], [1.81, 1.05, 18.51], [0.0, 0.0, 19.95], [0.0, 2.1, 21.38], [1.83, 1.05, 24.34], [0.02, 0.01, 25.77], [0.01, 2.1, 27.22], [0.02, 0.02, 54.77], [1.83, 1.07, 53.0], [0.02, 0.02, 51.24], [1.84, 1.06, 47.87], [0.02, 0.02, 46.1], [1.84, 1.06, 44.33], [0.02, 0.01, 40.86], [1.83, 1.06, 39.09], [0.02, 0.01, 37.32], [1.83, 1.07, 33.89], [0.02, 0.02, 32.13], [1.83, 1.07, 30.37]], "largest_force_eV_per_A": 0.019}, "run_times": ["structure search with the learned potential PET-MAD and D3 (24 atoms): 192 s on 16 vCPUs (AMD EPYC).", "r²SCAN+rVV10 potentials and edges of a bulk crystal in our DFT code, 2 runs (3 to 6 atoms): 4 to 5 s each on 16 vCPUs (AMD EPYC).", "HSE06 band edges of a bulk crystal in our DFT code, 2 runs (3 to 6 atoms): 8 to 31 s each on 16 vCPUs (AMD EPYC, Intel Xeon).", "r²SCAN+rVV10 relaxation of a slab in our DFT code, 3 runs (12 to 24 atoms): 11 to 51 s each on 16 vCPUs (AMD EPYC).", "r²SCAN+rVV10 single point of a slab in our DFT code, 3 runs (12 to 24 atoms): 7 to 38 s each on 16 vCPUs (AMD EPYC)."]}